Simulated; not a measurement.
{"reaction": "Ir(Me-amd)(CO) + N2O → IrO(Me-amd)(CO) + N2", "what": "Oxidation in the gas: N2O gives its O to the metal.", "abbreviations": {"Me-amd": "N,N'-dimethylacetamidinate, C4H9N2"}, "about": "One reaction of two uncharged molecules in the gas. The first is a precursor for atomic layer or chemical vapour deposition, a fragment of one or the product of its earlier exchanges, and the other a co-reactant, etchant, by-product or radical that it may meet. Such reactions run where doses overlap, and are only analogues of those on a surface. The reaction was listed by rule, so the same pair may react faster in another way, and its molecules may never have been made. Each is taken as a monomer, though some, such as BH3 and many of Al's, dimerise. Formulas show which atoms are joined, and no multiple bonds.", "method": {"program": "PySCF 2.15.1, in Gaussian basis sets with density fitting. Elements beyond Kr have scalar-relativistic core potentials, and lighter ones no relativity.", "search": "The learned potential OrbMol-v2 searched each molecule's shapes, conformers and spins. It sought the path from random guesses with the bonds half made, and by drawing the free molecules together, and followed each saddle down on both sides. Isomers of one complex are taken to interconvert freely.", "structures": "The lowest few forms of each molecule and the lowest path's saddles were relaxed in ωB97X-D3(BJ), in def2-TZVP with def2-SVP on C and H. So were that path's intermediates, and the reactants' complex and the deepest one where the potential binds them by over 34 kJ/mol, in one whole spin. That functional also gave the harmonic vibrations (by finite differences), the dipoles, the Mayer bond orders and the Hirshfeld charges, whose free atoms are spherical, spin-restricted Hartree–Fock ones.", "energies": "Single points on those structures in def2-TZVPD, with no counterpoise correction. ωB97M-V is the main method, and each molecule has the spin that is lowest in it. Open shells are unrestricted, and so is a singlet saddle, pair's complex or molecule with a partly filled d shell, where ωB97X-D3(BJ) finds that lower. Those states were tested for stability only in that functional, from which the others start. The d⁰ molecules of Cr, Ru and Os were tested too, unless a doubt says otherwise, but are taken as open shells only where all four functionals prefer that by 8 kJ/mol or more, since exact exchange favours it. Other singlet molecules are restricted and untested. r²SCAN has no exact exchange, and usually puts barriers too low. Spin–orbit coupling is left out, but for the levels of free O, OH and halogen atoms, which are from separate first-order PBE0 runs in our DFT code.", "thermal_terms": "Ideal gases at 1 bar, of rigid rotors with unscaled harmonic vibrations, each in one conformer. The entropy of modes under about 100 cm⁻¹ is damped by Grimme's formula. All the methods share these terms.", "rates": "Transition-state theory from the free reactants over each saddle, with Eckart's tunnelling. That is in series with their meeting, as hard spheres 5 Å across, and with the products' parting, by detailed balance with such a meeting (or for a single product, with its falling apart at kT/h). They're forward rates, in the limit of high pressure, with any complex in a steady state. An error of 10 kJ/mol changes one eightfold at 300 °C. The shared entropies' error can be tenfold too, and isn't in the spread."}, "known_errors": ["Against measurements on small molecules, ωB97M-V missed three of our five marks. Its reaction enthalpies are off by 7 kJ/mol on average (8%) in 27 cases with no transition metal, which passed, and by 20 (24%) in 14 with one, which missed. Its 16 rates of abstraction are off threefold on average, which passed. Its 12 other rates are off twentyfold, and their changes between like cases by 106%, which missed. The worst are its only two of transition metals: Ti(NMe2)4 with NH3 is ten million times too slow, for no known reason, and Fe(CO)4 with H2, which changes spin, 20,000 times too fast. Its 20 activation energies are off by 7 kJ/mol (42%), which missed. In that order CCSD(T), which lacks that Ti case, is off by 6%, 16%, elevenfold, eightfold and 21%. Four more cases have no calculated rate. Nearly all the rates are of silanes and germanes, and none is of Mo, W, Ru, Rh or Ir, nor of an exchange between centres, a silylation, an addition to an oxo or a transfer of O.", "In 47 random cases with a rate, most of them small, a separate search from other random starts gave one over ten times higher in 1 (2%), by 300,000 times, and over ten times lower in 2.", "DFT refines only the potential's lowest saddle for a stage, unless that fails. "], "molecules": {"Ir(Me-amd)(CO)": {"spin": "singlet", "charges_e": ["Ir +0.06"], "dipole_D": 4.71, "symmetry_number": 1}, "N2O": {"spin": "singlet", "reacting_bonds": ["N–O 1.18 Å, order 1.74"], "charges_e": ["N +0.22"], "dipole_D": 0.16, "symmetry_number": 1}, "IrO(Me-amd)(CO)": {"spin": "triplet", "other_spins_over_it_kJ_mol": {"singlet, as one determinant that mixes spins (⟨S²⟩ is 1.01 in ωB97M-V), so the pure spin's gap can be twice this": {"ωB97M-V": 27.1, "PW6B95-D3(BJ)": 25.3, "PBE0-D3(BJ)": 24.2, "r²SCAN-D4": 24.4}}, "reacting_bonds": ["Ir–O 1.79 Å, order 1.57"], "charges_e": ["Ir +0.21"], "dipole_D": 5.66, "symmetry_number": 1}, "N2": {"spin": "singlet", "dipole_D": 0.0, "symmetry_number": 2}}, "reaction_enthalpy_at_298_K_kJ_mol": {"ωB97M-V": -229.8, "PW6B95-D3(BJ)": -208.8, "PBE0-D3(BJ)": -197.8, "r²SCAN-D4": -214.5, "range": "32.0 kJ/mol, 15% of their mean size", "signs": "agree"}, "of_which_zero_point_kJ_mol": -9.5, "reaction_entropy_at_298_K_J_mol_K": 2.9, "ωB97M-V_reaction_free_energy_at_1_bar_kJ_mol": {"100 °C": -230.7, "200 °C": -230.9, "300 °C": -231.2, "400 °C": -231.6}, "paths": [{"whole_spin": "singlet", "tries": 672, "path": "The lowest that one search found. A lower one may exist.", "another_search": "Those tries were in two searches, and the other's path is 0.5 powers of ten slower at 300 °C in ωB97M-V.", "stages": [{"saddle_between": "the reactants' complex and the products' complex, by descents on the potential, whose saddle is like this one", "imaginary_mode_cm-1": "364i", "enthalpy_over_the_free_reactants_at_298_K_kJ_mol": {"ωB97M-V": -2.8, "PW6B95-D3(BJ)": 1.5, "PBE0-D3(BJ)": -0.2, "r²SCAN-D4": -34.3, "range": "35.8 kJ/mol, 369% of their mean size", "signs": "too near zero to tell"}, "of_which_zero_point_kJ_mol": -1.5, "entropy_at_298_K_J_mol_K": -171.8, "parting": ["N–O 1.67 Å, order 0.47"], "forming": ["Ir–O 2.01 Å, order 0.96"], "other_bonds_between_the_two": ["Ir–N 3.02 Å, order 0.13", "Ir–N 1.95 Å, order 0.68"], "charge_on_the_first_reactants_atoms_e": 0.38, "structure_Å": "Ir 0.00 0.00 0.00; C 0.77 3.08 0.63; H 1.77 3.54 0.74; H 0.42 3.32 -0.39; H 0.09 3.56 1.34; N 0.83 1.64 0.78; C 1.23 1.03 1.93; C 1.70 1.76 3.14; H 2.05 1.08 3.92; H 2.53 2.43 2.86; H 0.89 2.39 3.54; N 1.08 -0.27 1.78; C 1.20 -1.30 2.78; H 0.37 -2.01 2.63; H 2.14 -1.85 2.67; H 1.13 -0.91 3.80; C -0.90 0.61 -1.51; O -1.46 1.01 -2.42; N 0.49 -2.72 -1.22; N 0.08 -1.83 -0.67; O -1.21 -1.57 0.36"}], "lowest_complexes_found": [{"what": "the reactants' complex", "enthalpy_over_the_free_reactants_at_298_K_kJ_mol": {"ωB97M-V": -112.8, "PW6B95-D3(BJ)": -122.4, "PBE0-D3(BJ)": -132.6, "r²SCAN-D4": -137.1, "range": "24.3 kJ/mol, 19% of their mean size", "signs": "agree"}, "entropy_at_298_K_J_mol_K": -162.9, "parting": ["N–O 1.19 Å, order 1.82"], "forming": ["Ir–O 4.28 Å, order 0.05"], "other_bonds_between_the_two": ["Ir–N 1.98 Å, order 0.63"], "charge_on_the_first_reactants_atoms_e": -0.07}]}, {"whole_spin": "triplet", "tries": 624, "path": "The lowest that one search found. A lower one may exist.", "another_search": "Those tries were in two searches, and the other's path is 0.6 powers of ten slower at 300 °C in ωB97M-V.", "stages": [{"saddle_between": "the reactants' complex and the products' complex, by descents on the potential, whose saddle is like this one", "imaginary_mode_cm-1": "212i", "enthalpy_over_the_free_reactants_at_298_K_kJ_mol": {"ωB97M-V": 42.0, "PW6B95-D3(BJ)": 55.8, "PBE0-D3(BJ)": 48.9, "r²SCAN-D4": 30.0, "range": "25.8 kJ/mol, 58% of their mean size", "signs": "agree"}, "of_which_zero_point_kJ_mol": -2.6, "entropy_at_298_K_J_mol_K": -160.5, "parting": ["N–O 1.32 Å, order 1.14"], "forming": ["Ir–O 2.24 Å, order 0.41"], "other_bonds_between_the_two": ["Ir–N 2.34 Å, order 0.37"], "charge_on_the_first_reactants_atoms_e": 0.34, "spin_on_them": 1.02, "structure_Å": "Ir 0.00 0.00 0.00; C 0.23 3.04 0.85; H 0.96 3.67 1.40; H -0.78 3.27 1.22; H 0.28 3.34 -0.21; N 0.56 1.64 0.97; C 0.83 1.01 2.14; C 1.15 1.74 3.41; H 1.96 2.46 3.23; H 1.45 1.05 4.20; H 0.26 2.30 3.74; N 0.74 -0.27 1.93; C 0.90 -1.35 2.88; H 1.10 -0.99 3.90; H -0.02 -1.96 2.90; H 1.73 -2.01 2.57; C -0.64 0.65 -1.61; O -1.04 1.10 -2.59; N 0.21 -2.19 -0.80; N -0.83 -2.43 -0.30; O -1.59 -1.55 0.32"}]}], "rates": {"whole_spin": "singlet", "°C": [100, 200, 300, 400], "log10_rate_constant_cm3_per_molecule_and_s": {"ωB97M-V": [-15.0, -14.9, -14.8, -14.7], "PW6B95-D3(BJ)": [-15.6, -15.4, -15.2, -15.0], "PBE0-D3(BJ)": [-15.4, -15.2, -15.0, -14.9], "r²SCAN-D4": [-10.6, -11.4, -11.9, -12.3], "range": [5.0, 4.0, 3.3, 2.7]}, "ωB97M-V_log10_chance_per_collision": [-5.6, -5.5, -5.5, -5.4], "ωB97M-V_limited_at_300_°C_by": "a saddle", "ωB97M-V_tunnelling_factor_at_the_highest_saddle": [1.0, 1.0, 1.0, 1.0]}, "doubts": ["An open 5d shell has strong spin–orbit coupling, which is left out, and can move these energies by tens of kJ/mol.", "N2O's saddles are easily missed. In 49 such reactions of carbonyls, half as many tries again raised three rates (6%) by two to six powers of ten, so a far faster path may exist.", "Some of these results are doubtful; see the notes after them."], "notes_on_the_results": {"doubts": ["The rate is the singlet path's, which the products in their lowest spins can reach only by a change of spin. That crossing wasn't calculated, and can make it far slower, unless they can first form in that spin at little cost."]}, "run_times": ["search over shapes, conformers and spins, with the learned potential OrbMol-v2, 4 runs (2 to 19 atoms): 12 to 167 s each on 4 vCPUs (AMD EPYC, Intel Xeon).", "ωB97X-D3(BJ) relaxations and vibrations, and single points in four functionals, in PySCF, 2 runs (18 to 19 atoms): 2,534 to 8,506 s each on 8 vCPUs (AMD EPYC).", "ωB97X-D3(BJ) relaxations and vibrations, and single points in four functionals, in PySCF, 2 runs (2 to 3 atoms): 9 to 39 s each on 4 vCPUs (AMD EPYC).", "search for a reaction's path, with the learned potential OrbMol-v2, 6 runs (21 atoms): 1,081 to 2,051 s each on 16 vCPUs (AMD EPYC, Intel Xeon).", "ωB97X-D3(BJ) saddle search and vibrations, and single points in four functionals, in PySCF, 4 runs (21 atoms): 1,549 to 9,120 s each on 16 vCPUs (AMD EPYC).", "ωB97X-D3(BJ) relaxation of a complex, its vibrations, and single points in four functionals, in PySCF, 2 runs (21 atoms): 2,428 to 2,756 s each on 16 vCPUs (AMD EPYC, Intel Xeon)."]}